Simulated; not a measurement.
{"formula": "RaMg2RuH8", "space_group": "P4_2/mmc", "property": "effective masses", "method": {"name": "r²SCAN without spin–orbit coupling or phonons, as the bare bands' conductivity masses, averaged over each edge's carriers at 300 K", "program": "The DFT code and BoltzTraP2 26.3.1"}, "notes": ["A carrier's mass is the harmonic mean over directions.", "The distance to the next band is the least at one k-point, among the states within 0.1 eV of the edge.", "Spin–orbit coupling splits a degenerate valence top, and can make the holes' density-of-states mass lighter.", "The remaining notes are on the crystal's structure and ground state.", "Nearly all the compounds of Ra from which the hull is built are copies of like elements' compounds, so a missing competing phase is likelier than usual.", "The gap in r²SCAN is typically 20 to 30% too narrow, by our tests."], "caution": "Some of these results are doubtful; see the notes after them.", "structure": {"cell": {"a": 5.02, "c": 10.868}, "sites": [["Ra", "2c", 0, 0.5, 0], ["Mg", "4i", 0, 0.5, 0.3589], ["Ru", "2e", 0, 0, 0.25], ["H", "4g", 0, 0, 0.0958], ["H", "4k", 0.2442, 0.5, 0.5], ["H", "8n", 0.24, 0.24, 0.25]], "relaxed_in": "r²SCAN", "starting_structure": "a guess, made by putting other elements into another crystal's structure, with its cell estimated from like compounds, by learned potentials and a fit to DFT's volumes"}, "values": {"electron_mass_mₑ": 0.63, "electron_masses_by_direction_mₑ": {"in the ab plane": 0.5, "along c": 1.4}, "electron_density_of_states_mass_mₑ": 0.7, "effective_density_of_conduction_states_at_300_K_per_cm3": 1.5e+19, "conduction_bottom_at": "M", "distance_to_the_next_conduction_band_eV": 0.37, "hole_mass_mₑ": 5.1, "hole_masses_by_direction_mₑ": {"in the ab plane": 7.3, "along c": 3.2}, "hole_density_of_states_mass_mₑ": 11, "effective_density_of_valence_states_at_300_K_per_cm3": 8.7e+20, "valence_top_at": "A", "distance_to_the_next_valence_band_eV": 0.0}, "ground_state": {"method": "r²SCAN", "program": "dft", "energy_above_hull_meV_per_atom": 0, "magnetic_order": "none"}, "notes_on_the_results": {"notes": ["Two bands meet at the valence top, to within 5 meV.", "HSE06 puts the valence top at Z, so the holes' masses may differ from these."], "on_the_method": {"known_error": "We have no test on bands as narrow as its holes', whose masses depend strongly on the functional, and whose real carriers often hop as small polarons."}}, "run_times": {"this_property": ["r²SCAN single point with band energies, 6 runs (24 atoms, 75 k-points): from 5 s (bands at 30 k-points) to 44 s (bands at 320 k-points) on 16 vCPUs, summing to 2.3 min.", "BoltzTraP2, band interpolation and Boltzmann transport (24 atoms, 8 bands, 429 irreducible k-points): 10 s on 4 vCPUs (Intel Xeon).", "Together these used 38 vCPU-minutes."]}}